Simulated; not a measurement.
{"material": "P-4m2 InGaP₂(100) [zincblende (110)] on Fm-3m K₂Te(110)", "family": "junctions of semiconductors and insulators", "design": {"substrate": "K2Te", "film": "InGaP2", "fit": 1}, "method": "One abrupt interface between two stoichiometric slabs in vacuum, at 0 K, with the film strained to the substrate. Indices are on the axes of each space group's standard setting. Each crystal was relaxed beforehand in r²SCAN+rVV10 in VASP. The learned potential PET-MAD ranked its faces and endings, and with D3 chose the arrangement, and but for magnetic metals and some other magnets set the film's thinning and inner displacements and each slab's far face, which DFT holds as they are. r²SCAN+rVV10 in our DFT code (PAW, 480 eV, dipole correction) relaxed up to 6 Å on each side of the interface, and the same atoms of each slab alone, for up to three pairs of endings. The values are those of the pair with the highest work of separation less the cost of its two cuts, which is the potential's less what the bare slabs gain in DFT. Band edges are those of the unstrained bulk crystals in HSE06, plus any spin–orbit shift from r²SCAN in VASP, lined up by the atoms' potentials in each slab's middle, and followed to the interface along any field there.", "check_against_measurements": {"summary": "The valence offsets were compared with published measurements on 103 pairs, whatever face was measured, and the conduction offsets on 40, many of them derived from measured gaps. They were 0.91 and 0.93 eV off (root mean square). Half of the valence offsets were within 0.38 eV, but 19 missed by over 1 eV, and the worst by 3.9 eV. Sorted afterwards, those with a face that is said to be made neutral by a partly filled plane, or with a warning of a field, did no better than predicting no change, and those with a gap of over 6 eV were about 1.2 eV off. The work and the dipole are unchecked. About a fifth of the library was added after this comparison: most of its magnets, ordered alloys and semimetals, every crystal of over 24 atoms, and those with Pr, Nd or a noble gas.", "properties": {"valence offset": {"bar": "missed, with a mean error in a change of 0.92 eV, against a bar of 0.35 and 1.76 for predicting no change", "least_change_taken_as_resolved": "0.95 eV"}, "conduction offset": {"bar": "missed, with a mean error in a change of 0.70 eV, against a bar of 0.35 and 1.42 for predicting no change", "least_change_taken_as_resolved": "0.95 eV"}}}, "known_limit": "Our DFT code often warns that a k-mesh, which is shifted off Γ, lacks the crystal's symmetry. For 107 bulk crystals with that warning, the HSE06 gaps were within 0.1 eV of VASP's. Its effect on the slabs is untested.", "warnings": ["Under this face, InGaP₂'s ordered cell has planes with unlike shares of In and Ga, where a random alloy's are alike. So its bare levels and the values belong to this ordering and ending, and needn't be the alloy's.", "InGaP₂ is a small ordered cell, which stands for a crystal whose mixed atoms are usually disordered. Its gap and band edges may differ from a random one's by a few tenths of an eV.", "Nothing tests how far the two crystals would react in time, or whether this interface could be grown. Other faces, endings or oxygen contents can give very different values."], "substrate": {"formula": "K2Te", "space_group": "Fm-3m", "lattice_lengths_A": [8.131, 8.131, 8.131], "face": "(110)", "cells_in_the_ending": 1, "outer_planes_before_relaxing": "K₂Te, K₂Te at 2.9 Å", "on_the_relaxed_bare_face": "each element's outermost atom lies at a depth of 0.0 Å for K and 0.1 Å for Te", "hse06_gap_eV": 2.78, "r2scan_rvv10_gap_without_spin_orbit_coupling_eV": 2.53, "spin_orbit_coupling_included": true, "bare_ionisation_energy_eV": 4.56, "bare_electron_affinity_eV": 1.78}, "film": {"formula": "InGaP2", "space_group": "P-4m2", "lattice_lengths_A": [3.985, 3.985, 5.709], "face": "(100)", "cells_in_the_ending": 1, "outer_planes_before_relaxing": "InP, GaP at 2.0 Å", "on_the_relaxed_bare_face": "each element's outermost atom lies at a depth of 0.0 Å for P, 0.5 Å for In and 2.1 Å for Ga", "note": "The lattice lengths are the unstrained crystal's, and the bare levels the strained film's.", "hse06_gap_eV": 1.78, "r2scan_rvv10_gap_without_spin_orbit_coupling_eV": 1.39, "spin_orbit_coupling_included": true, "bare_ionisation_energy_eV": 5.45, "bare_electron_affinity_eV": 3.67}, "fit": "2 cells of InGaP₂(100) on 1 of K₂Te(110), with [001] along [1-10], in 46.8 Å² and 69 atoms; the film is strained by +2.0% and +0.7% in the plane and −0.6% along its normal", "values": {"valence_offset_eV": 0.81, "conduction_offset_eV": -0.19, "work_of_separation_J_per_m2": 0.63, "shortest_distance_across_A": 2.93, "interface_dipole_eV": 1.71, "alignment": "straddling (type I), with the lower conduction edge in InGaP₂ and the higher valence edge in InGaP₂"}, "standard_errors": {}, "definitions": {"valence_offset_eV": "The film's valence edge less the substrate's.", "conduction_offset_eV": "The film's conduction edge less the substrate's.", "work_of_separation_J_per_m2": "The energy to part the interface into two relaxed slabs, with the film still strained.", "shortest_distance_across_A": "The shortest distance between an atom of the substrate and one of the film.", "interface_dipole_eV": "How far joining raises the film's levels against the substrate's, from where a common vacuum level puts them."}, "search": ["the learned potential PET-MAD, with D3's dispersion, relaxed 32 placings of 2 pairs of endings, and has a work of separation of 0.65 J/m² for this one", "K₂Te ends, before relaxing and in one cell of its face, in K₂Te, K₂Te at 2.9 Å", "InGaP₂ ends, before relaxing and in one cell of its face, in InP, GaP at 2.0 Å", "InGaP₂'s indices are on its ordered cell's axes, and its (100) is the (110) face of its parent zincblende"], "other_endings": ["in the same DFT with InGaP₂ ending in GaP, InP at 2.0 Å, which ranks 0.10 J/m² behind: valence offset +1.10 eV, conduction offset +0.10 eV, dipole +2.34 eV and work of separation 0.53 J/m², with a bare ionisation energy of 5.79 eV for InGaP₂ and Ga–Te nearest across (its joined cell's furthest atom, of Ga, moved 0.63 Å)"], "bonding": "shortest distance across 2.93 Å (In–Te, the film's atom first); contacts within 1.17 times their covalent radii and 0.7 Å of both atoms' shortest: In–Te 2.1 per nm² at 2.93 Å, P–K 6.4 per nm² at 3.09–3.61 Å, In–K 2.1 per nm² at 3.78 Å", "structure": {"cell_A": [[5.75, 0.0, 0.0], [0.0, 8.131, 0.0], [0.0, 0.0, 56.0]], "symbols": "K K Te K K Te K K Te K K Te K K Te K K Te K K Te Ga P In P Ga P In P Ga P In P Ga P In P Ga P In P Ga P In P Ga P In P Ga P In P Ga P In P Ga P In P Ga P In P Ga P In P", "substrate_atoms": 21, "positions_from_the_learned_potential_A": [[2.87, 1.87, 7.11], [2.87, 6.26, 7.11], [5.74, 8.13, 7.18], [5.75, 6.09, 9.95], [5.75, 2.04, 9.94], [2.87, 4.07, 9.85], [2.87, 2.03, 12.77], [2.87, 6.1, 12.77], [0.0, 0.0, 12.77], [0.0, 6.1, 15.65], [0.0, 2.03, 15.65], [2.87, 4.07, 15.65], [2.87, 2.03, 18.52], [2.87, 6.1, 18.52], [0.0, 0.0, 18.52], [5.73, 6.1, 21.39], [0.05, 2.11, 21.31], [2.89, 4.07, 21.36], [3.05, 1.74, 24.05], [2.68, 5.65, 24.48], [0.24, 0.05, 24.13], [2.21, 3.12, 48.21], [1.17, 1.08, 48.89], [5.45, 1.09, 46.78], [3.93, 3.12, 46.62], [2.56, 3.12, 44.66], [1.25, 1.09, 44.72], [5.44, 1.08, 42.71], [3.91, 3.12, 42.71], [2.58, 3.11, 40.73], [1.28, 1.07, 40.73], [5.44, 1.08, 38.75], [3.91, 3.12, 38.75], [2.58, 3.11, 36.77], [1.28, 1.07, 36.77], [5.44, 1.08, 34.79], [3.91, 3.12, 34.79], [2.58, 3.11, 32.81], [1.28, 1.07, 32.81], [5.46, 1.1, 30.8], [3.89, 3.1, 30.82], [2.62, 3.07, 28.79], [1.25, 1.09, 28.76], [5.36, 1.0, 26.81], [3.88, 3.12, 26.77], [2.21, 7.18, 48.21], [1.17, 5.15, 48.89], [5.45, 5.15, 46.78], [3.93, 7.18, 46.62], [2.56, 7.19, 44.66], [1.25, 5.15, 44.72], [5.44, 5.15, 42.71], [3.91, 7.18, 42.71], [2.58, 7.17, 40.73], [1.28, 5.14, 40.73], [5.44, 5.15, 38.75], [3.91, 7.18, 38.75], [2.58, 7.17, 36.77], [1.28, 5.14, 36.77], [5.44, 5.15, 34.79], [3.91, 7.18, 34.79], [2.58, 7.17, 32.81], [1.28, 5.14, 32.81], [5.44, 5.13, 30.85], [3.92, 7.19, 30.88], [2.57, 7.22, 28.94], [1.33, 5.13, 28.85], [5.1, 5.21, 27.35], [3.73, 7.22, 26.93]], "relaxed_positions_A": [[2.87, 1.87, 7.11], [2.87, 6.26, 7.11], [5.74, 8.13, 7.18], [5.75, 6.09, 9.95], [5.75, 2.04, 9.94], [2.87, 4.07, 9.85], [2.87, 2.03, 12.77], [2.87, 6.1, 12.77], [0.0, 0.0, 12.77], [0.0, 6.1, 15.65], [0.0, 2.03, 15.65], [2.87, 4.07, 15.65], [2.87, 2.03, 18.52], [2.87, 6.1, 18.52], [0.0, 0.0, 18.52], [5.74, 6.11, 21.39], [0.05, 2.11, 21.31], [2.9, 4.08, 21.37], [3.05, 1.74, 24.06], [2.68, 5.65, 24.48], [0.23, 0.03, 24.13], [2.2, 3.12, 48.23], [1.17, 1.09, 48.91], [5.45, 1.09, 46.8], [3.92, 3.12, 46.64], [2.55, 3.12, 44.67], [1.24, 1.09, 44.74], [5.44, 1.09, 42.73], [3.9, 3.12, 42.73], [2.57, 3.11, 40.75], [1.27, 1.08, 40.75], [5.44, 1.09, 38.77], [3.9, 3.12, 38.77], [2.57, 3.11, 36.79], [1.27, 1.08, 36.79], [5.44, 1.09, 34.81], [3.9, 3.12, 34.8], [2.57, 3.11, 32.82], [1.27, 1.08, 32.83], [5.46, 1.1, 30.81], [3.89, 3.1, 30.84], [2.62, 3.07, 28.79], [1.26, 1.09, 28.78], [5.36, 1.0, 26.83], [3.87, 3.12, 26.76], [2.2, 7.19, 48.23], [1.17, 5.15, 48.91], [5.45, 5.15, 46.8], [3.92, 7.19, 46.64], [2.55, 7.19, 44.67], [1.24, 5.15, 44.74], [5.44, 5.15, 42.73], [3.9, 7.19, 42.73], [2.57, 7.18, 40.75], [1.27, 5.14, 40.75], [5.44, 5.15, 38.77], [3.9, 7.19, 38.77], [2.57, 7.18, 36.79], [1.27, 5.14, 36.79], [5.44, 5.15, 34.81], [3.9, 7.19, 34.8], [2.57, 7.18, 32.82], [1.27, 5.14, 32.83], [5.44, 5.12, 30.86], [3.92, 7.19, 30.89], [2.57, 7.21, 28.94], [1.33, 5.13, 28.87], [5.11, 5.21, 27.35], [3.72, 7.22, 26.94]], "largest_force_eV_per_A": 0.012}, "run_times": ["structure search with the learned potential PET-MAD and D3 (69 atoms): 124 s on 16 vCPUs (Intel Xeon).", "r²SCAN+rVV10 potentials and edges of a bulk crystal in our DFT code, 2 runs (3 to 4 atoms): 5 to 7 s each on 16 vCPUs (AMD EPYC).", "HSE06 band edges of a bulk crystal in our DFT code, 2 runs (3 to 4 atoms): 6 to 8 s each on 16 vCPUs (AMD EPYC).", "r²SCAN+rVV10 relaxation of a slab in our DFT code, 5 runs (21 to 69 atoms): 13 to 102 s each on 16 vCPUs (AMD EPYC, Intel Xeon).", "r²SCAN+rVV10 single point of a slab in our DFT code, 5 runs (21 to 69 atoms): 12 to 64 s each on 16 vCPUs (AMD EPYC, Intel Xeon)."]}